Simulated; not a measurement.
{"formula": "Mg3Ga8", "space_group": "Immm", "property": "plasma frequency and Fermi velocity", "method": {"name": "r²SCAN", "program": "The DFT code and BoltzTraP2 26.3.1", "known_error": "In our tests on 28 metals, its plasma frequencies missed the measured ones by 13% in the median and were mostly too high, most of all in the magnets Fe and FeSn, at 1.7 and 2.6 times the measured."}, "notes": ["BoltzTraP2 interpolated the bands from 1208 irreducible k-points. The sums over the Fermi surface are at 300 K, without spin–orbit coupling. The plasma frequency is Drude's, unscreened. All electrons are taken to have one mean free path λ, which isn't calculated. Correlations that make electrons heavier are left out."], "structure": {"cell": {"a": 3.989, "b": 4.136, "c": 25.892}, "sites": [["Mg", "2a", 0, 0, 0], ["Mg", "4j", 0.5, 0, 0.3684], ["Ga", "4i", 0, 0, 0.2528], ["Ga", "4i", 0, 0, 0.4539], ["Ga", "4j", 0.5, 0, 0.0945], ["Ga", "4j", 0.5, 0, 0.188]], "relaxed_in": "r²SCAN", "starting_structure": "a guess, made by putting other elements into another crystal's structure, and relaxing or resizing it with learned potentials"}, "values": {"plasma_frequency_eV": 5.87, "rms_fermi_velocity_1e5_m_per_s": 9.28, "resistivity_times_mean_free_path_1e-16_ohm_m2": 14.3, "lowest_plasma_frequency_eV": 3.56, "highest_plasma_frequency_eV": 7.27, "resistivity_times_mean_free_path_along_best_axis_1e-16_ohm_m2": 10.1, "resistivity_times_mean_free_path_along_worst_axis_1e-16_ohm_m2": 31.7}, "ground_state": {"method": "r²SCAN", "program": "dft", "energy_above_hull_meV_per_atom": 94, "magnetic_order": "none"}, "notes_on_the_results": {"notes": ["The plasma frequency is 7.27 eV along a, 6.15 along b and 3.56 along c, with a root mean square of 5.87. On their own k-mesh, these sums have 0.30 states per eV and atom at the Fermi level.", "The resistivity times λ is 10.1 × 10⁻¹⁶ Ω m² along a, 12.7 along b and 31.7 along c, with a harmonic mean of 14.3."]}, "run_times": {"this_property": ["r²SCAN single point with band energies, 7 runs (11 atoms, 200 k-points): from 10 s (bands at 86 k-points) to 35 s (bands at 1,208 k-points) on 16 vCPUs, summing to 2.4 min.", "BoltzTraP2, band interpolation and Boltzmann transport, 4 runs (11 atoms, 8 bands): from 8 s (86 irreducible k-points) to 17 s (1,208 irreducible k-points) on 4 vCPUs (AMD EPYC), summing to 51 s.", "Together these used 42 vCPU-minutes."]}}